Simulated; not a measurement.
{"series": "On bare CuO(111), a reagent hands one F to one Cu atom, while the rest of it bonds to an O atom", "what_changes": "the reagent", "about": "These values are gathered from the members' own records, and the series may have further members that aren't given here. A pair of members is compared in the methods that have both. The methods disagree on it if two put it in opposite orders, each by more than any stated margin, and it's otherwise too close to tell if one is within that margin. Signs are counted likewise. A percentage is null where the mean size is within the margin. Agreement between methods doesn't show that they're right.", "quantities": [{"quantity": "the largest rise on the whole way from the reactants to the products, any desorption included, in eV", "methods_and_checks": ["A model of a step in thermal atomic layer etching. Materials and reagents are varied systematically, so this pair needn't be a known or workable etch. A star marks what is bound to the surface. Each gas is the one written molecule, though some would condense or form dimers, as those of Al and Ga do strongly. Plane-wave PAW DFT on slabs in the DFT code, with no zero-point terms. A learned potential proposed the structures, r²SCAN+rVV10 converged them, and any other method is a single point on those. This sort of step hasn't been checked against measurements on surfaces. RPBE has no dispersion term, so can put a state that dispersion binds, as it does a large adsorbed molecule, far too high. The methods' agreement is therefore also counted without it. A search with twice the effort and another seed led DFT to a highest saddle or a product over 0.1 eV lower in 8 of 28 repeated cases (by up to 1.19 eV), and to another sort of outcome in 3. On bare oxides alone, it found a lower one in 4 of 7. Products in which the halogen has also taken the site of one of the surface's O weren't sought, so the series leave out the few that turned up. "], "members": [{"member": "NbF₅", "note": "O* + NbF₅ → O–NbF₄* + F*. Nb goes to a bridging O of the same Cu atom. The Nb–O bond is already made at the path's start, and its forming may have a barrier. RPBE and rev-vdW-DF2 are less sure here. Its own record lists a doubt.", "r²SCAN+rVV10": 0.49, "HSE06-D3(BJ)": 0.39, "rev-vdW-DF2": 0.66, "RPBE": 0.76}, {"member": "SF₄", "note": "O* + SF₄ → O–SF₃* + F*. S goes to a bridging O of the same Cu atom. No saddle was found on its path. Its own record lists a doubt.", "r²SCAN+rVV10": 0.0}]}, {"quantity": "the reaction energy, in eV", "methods_and_checks": ["A model of a step in thermal atomic layer etching. Materials and reagents are varied systematically, so this pair needn't be a known or workable etch. A star marks what is bound to the surface. Each gas is the one written molecule, though some would condense or form dimers, as those of Al and Ga do strongly. Plane-wave PAW DFT on slabs in the DFT code, with no zero-point terms. A learned potential proposed the structures, r²SCAN+rVV10 converged them, and any other method is a single point on those. This sort of step hasn't been checked against measurements on surfaces. RPBE has no dispersion term, so can put a state that dispersion binds, as it does a large adsorbed molecule, far too high. The methods' agreement is therefore also counted without it. A search with twice the effort and another seed led DFT to a highest saddle or a product over 0.1 eV lower in 8 of 28 repeated cases (by up to 1.19 eV), and to another sort of outcome in 3. On bare oxides alone, it found a lower one in 4 of 7. Products in which the halogen has also taken the site of one of the surface's O weren't sought, so the series leave out the few that turned up. "], "members": [{"member": "NbF₅", "note": "O* + NbF₅ → O–NbF₄* + F*. RPBE and rev-vdW-DF2 are less sure here. Its own record lists a doubt.", "r²SCAN+rVV10": -2.17, "HSE06-D3(BJ)": -2.38, "rev-vdW-DF2": -1.02, "RPBE": -0.14}, {"member": "SF₄", "note": "O* + SF₄ → O–SF₃* + F*. RPBE and rev-vdW-DF2 are less sure here. It's to the product of this one path. Its own record lists a doubt. ", "r²SCAN+rVV10": -1.35, "HSE06-D3(BJ)": -1.32, "rev-vdW-DF2": -0.71, "RPBE": -0.03}], "agreement": {"margin": 0.03, "all methods but RPBE": {"on_each_member's_sign": {"agree": 2, "disagree": 0}, "on_each_pair's_order": {"agree": 1, "disagree": 0}}, "all methods": {"on_each_member's_sign": {"agree": 1, "disagree": 0, "too_close_to_tell": 1}, "on_each_pair's_order": {"agree": 1, "disagree": 0}}, "HSE06-D3(BJ) against r²SCAN+rVV10": {"on_each_member's_sign": {"agree": 2, "disagree": 0}, "on_each_pair's_order": {"agree": 1, "disagree": 0}, "mean_difference": -0.09, "mean_absolute_difference_as_percent_of_the_mean_size": 6.8, "mean_absolute_difference_in_changes_between_members_as_percent_of_their_mean_size": 29.3}, "rev-vdW-DF2 against r²SCAN+rVV10": {"on_each_member's_sign": {"agree": 2, "disagree": 0}, "on_each_pair's_order": {"agree": 1, "disagree": 0}, "mean_difference": 0.895, "mean_absolute_difference_as_percent_of_the_mean_size": 50.9, "mean_absolute_difference_in_changes_between_members_as_percent_of_their_mean_size": 62.2}, "RPBE against r²SCAN+rVV10": {"on_each_member's_sign": {"agree": 1, "disagree": 0, "too_close_to_tell": 1}, "on_each_pair's_order": {"agree": 1, "disagree": 0}, "mean_difference": 1.67, "mean_absolute_difference_as_percent_of_the_mean_size": 95.2, "mean_absolute_difference_in_changes_between_members_as_percent_of_their_mean_size": 86.6}}}]}